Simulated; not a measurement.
{"material": "Fd-3m Ge(100) on Fd-3m ZnGa₂O₄(100)", "family": "junctions of semiconductors and insulators", "design": {"substrate": "ZnGa2O4", "film": "Ge", "fit": 1}, "method": "One abrupt interface between two stoichiometric slabs in vacuum, at 0 K, with the film strained to the substrate. Indices are on the axes of each space group's standard setting. Each crystal was relaxed beforehand in r²SCAN+rVV10 in VASP. The learned potential PET-MAD ranked its faces and endings, and with D3 chose the arrangement, and but for magnetic metals and some other magnets set the film's thinning and inner displacements and each slab's far face, which DFT holds as they are. r²SCAN+rVV10 in our DFT code (PAW, 480 eV, dipole correction) relaxed up to 6 Å on each side of the interface, and the same atoms of each slab alone, for up to three pairs of endings. The values are those of the pair with the highest work of separation less the cost of its two cuts, which is the potential's less what the bare slabs gain in DFT. Band edges are those of the unstrained bulk crystals in HSE06, plus any spin–orbit shift from r²SCAN in VASP, lined up by the atoms' potentials in each slab's middle, and followed to the interface along any field there.", "check_against_measurements": {"summary": "The valence offsets were compared with published measurements on 103 pairs, whatever face was measured, and the conduction offsets on 40, many of them derived from measured gaps. They were 0.91 and 0.93 eV off (root mean square). Half of the valence offsets were within 0.38 eV, but 19 missed by over 1 eV, and the worst by 3.9 eV. Sorted afterwards, those with a face that is said to be made neutral by a partly filled plane, or with a warning of a field, did no better than predicting no change, and those with a gap of over 6 eV were about 1.2 eV off. The work and the dipole are unchecked. About a fifth of the library was added after this comparison: most of its magnets, ordered alloys and semimetals, every crystal of over 24 atoms, and those with Pr, Nd or a noble gas.", "properties": {"valence offset": {"bar": "missed, with a mean error in a change of 0.92 eV, against a bar of 0.35 and 1.76 for predicting no change", "least_change_taken_as_resolved": "0.95 eV"}, "conduction offset": {"bar": "missed, with a mean error in a change of 0.70 eV, against a bar of 0.35 and 1.42 for predicting no change", "least_change_taken_as_resolved": "0.95 eV"}}}, "known_limit": "Our DFT code often warns that a k-mesh, which is shifted off Γ, lacks the crystal's symmetry. For 107 bulk crystals with that warning, the HSE06 gaps were within 0.1 eV of VASP's. Its effect on the slabs is untested.", "warnings": ["Nothing tests how far the two crystals would react in time, or whether this interface could be grown. Other faces, endings or oxygen contents can give very different values."], "caution": "Some of these results are doubtful; see the notes after them.", "substrate": {"formula": "ZnGa2O4", "space_group": "Fd-3m", "lattice_lengths_A": [8.322, 8.322, 8.322], "face": "(100)", "cells_in_the_ending": 1, "outer_planes_before_relaxing": "GaO₂, Zn at 1.1 Å, Ga₂O₄ at 2.2 Å (the cut goes through a plane of Ga₂O₄, and leaves it partly filled, with GaO₂)", "on_the_relaxed_bare_face": "each element's outermost atom lies at a depth of 0.0 Å for O, 1.1 Å for Ga and 1.4 Å for Zn", "hse06_gap_eV": 4.42, "r2scan_rvv10_gap_without_spin_orbit_coupling_eV": 3.2, "spin_orbit_coupling_included": true, "bare_ionisation_energy_eV": 8.93, "bare_electron_affinity_eV": 4.51}, "film": {"formula": "Ge", "space_group": "Fd-3m", "lattice_lengths_A": [5.658, 5.658, 5.658], "face": "(100)", "cells_in_the_ending": 1, "outer_planes_before_relaxing": "Ge, Ge at 1.4 Å, Ge at 2.8 Å", "note": "The lattice lengths are the unstrained crystal's, and the bare levels the strained film's.", "hse06_gap_eV": 0.67, "r2scan_rvv10_gap_without_spin_orbit_coupling_eV": 0.44, "spin_orbit_coupling_included": true, "bare_ionisation_energy_eV": 4.62, "bare_electron_affinity_eV": 3.95}, "fit": "2 cells of Ge(100) on 1 of ZnGa₂O₄(100), with [010] along [011], in 34.6 Å² and 99 atoms; the film is strained by +4.0% and +4.0% in the plane and −3.6% along its normal", "values": {"valence_offset_eV": 3.62, "conduction_offset_eV": -0.12, "work_of_separation_J_per_m2": 1.45, "shortest_distance_across_A": 1.83, "interface_dipole_eV": -0.69, "alignment": "between types I and II, as the two conduction edges are nearly level"}, "standard_errors": {"work_of_separation_J_per_m2": 0.01, "valence_offset_eV": 0.56, "conduction_offset_eV": 0.56, "interface_dipole_eV": 0.52, "shortest_distance_across_A": 0.03}, "definitions": {"valence_offset_eV": "The film's valence edge less the substrate's.", "conduction_offset_eV": "The film's conduction edge less the substrate's.", "work_of_separation_J_per_m2": "The energy to part the interface into two relaxed slabs, with the film still strained.", "shortest_distance_across_A": "The shortest distance between an atom of the substrate and one of the film.", "interface_dipole_eV": "How far joining raises the film's levels against the substrate's, from where a common vacuum level puts them.", "standard_errors": "Rough allowances for tied endings, a field in a slab, charge in r²SCAN's bands or a semimetal's gap on the k-mesh. They aren't statistical, and leave out the method's own error."}, "search": ["the learned potential PET-MAD, with D3's dispersion, relaxed 30 placings of 2 pairs of endings, and has a work of separation of 1.44 J/m² for this one", "ZnGa₂O₄ ends, before relaxing and in one cell of its face, in GaO₂, Zn at 1.1 Å, Ga₂O₄ at 2.2 Å (the cut goes through a plane of Ga₂O₄, and leaves it partly filled, with GaO₂)", "Ge ends, before relaxing and in one cell of its face, in Ge, Ge at 1.4 Å, Ge at 2.8 Å", "the far face of Ge, away from the interface, is capped with hydrogen, which the count of atoms includes"], "other_endings": ["in the same DFT with ZnGa₂O₄ ending in another arrangement of the same planes, which ranks 0.03 J/m² behind: valence offset +4.74 eV, conduction offset +1.00 eV, dipole +0.34 eV and work of separation 1.43 J/m², with a bare ionisation energy of 9.02 eV for ZnGa₂O₄ and Ge–O nearest across (its joined cell's furthest atom, of Ge, moved 0.65 Å; less sure, for charge in r²SCAN's own bands and a rearranged bare slab)", "another pair of endings ties with the first, in this ranking or in the potential's alone, so its values could have come first"], "bonding": "shortest distance across 1.83 Å (Ge–O, the film's atom first); contacts within 1.17 times their covalent radii and 0.7 Å of both atoms' shortest: Ge–O 5.8 per nm² at 1.83–1.85 Å, Ge–Ga 2.9 per nm² at 2.37 Å, Ge–Zn 2.9 per nm² at 2.47 Å", "structure": {"cell_A": [[5.885, 0.0, 0.0], [0.0, 5.885, 0.0], [0.0, 0.0, 56.0]], "symbols": "O Ga O Zn O O Ga Ga O O Zn O O Ga Ga O O Zn O O Ga Ga O O Zn O O Ga Ga O O Zn O O Ga Ga O O Zn O O Ga Ga O O Zn O O Ga Ga O O Zn O O Ga Ga O O Zn O Ga O Ge Ge Ge Ge Ge Ge Ge Ge Ge Ge Ge Ge Ge Ge Ge Ge H H Ge Ge Ge Ge Ge Ge Ge Ge Ge Ge Ge Ge Ge Ge Ge Ge H H", "substrate_atoms": 63, "positions_from_the_learned_potential_A": [[1.33, 3.34, 7.17], [5.81, 4.23, 7.64], [4.41, 5.25, 7.56], [2.41, 2.98, 8.64], [5.83, 1.24, 9.49], [0.04, 4.49, 9.57], [4.34, 5.88, 9.36], [1.34, 0.02, 9.8], [2.82, 4.59, 9.71], [2.85, 1.34, 9.58], [5.87, 2.82, 10.64], [1.6, 0.03, 11.68], [4.25, 0.01, 11.52], [2.97, 1.47, 11.67], [2.95, 4.43, 11.67], [4.27, 2.94, 11.76], [1.62, 2.93, 11.76], [5.8, 5.88, 12.72], [2.94, 4.28, 13.65], [2.94, 1.61, 13.65], [1.47, 2.94, 13.75], [4.41, 2.94, 13.75], [-0.0, 1.61, 13.84], [-0.0, 4.28, 13.84], [2.94, -0.0, 14.79], [4.55, 2.94, 15.73], [1.34, 2.94, 15.73], [-0.0, 4.41, 15.83], [-0.0, 1.47, 15.83], [1.34, -0.0, 15.92], [4.55, -0.0, 15.92], [2.94, 2.94, 16.87], [-0.0, 1.34, 17.81], [-0.0, 4.55, 17.81], [4.41, -0.0, 17.91], [1.47, -0.0, 17.91], [2.94, 4.55, 18.0], [2.94, 1.34, 18.0], [0.0, 2.94, 18.95], [1.61, -0.0, 19.89], [4.28, -0.0, 19.89], [2.94, 1.47, 19.99], [2.94, 4.41, 19.99], [4.28, 2.94, 20.08], [1.61, 2.94, 20.08], [0.0, 0.05, 20.99], [2.94, 4.27, 21.98], [2.95, 1.61, 21.99], [1.48, 2.93, 22.06], [4.41, 2.95, 22.04], [5.88, 1.63, 22.2], [0.02, 4.28, 22.07], [3.01, 5.88, 23.1], [4.55, 3.03, 24.09], [1.29, 3.03, 24.1], [0.01, 4.51, 23.96], [5.77, 1.49, 24.19], [1.39, 0.04, 24.28], [4.63, 5.85, 24.16], [2.93, 3.19, 25.22], [0.13, 1.31, 26.14], [1.75, 0.3, 26.15], [3.23, 1.5, 26.26], [3.54, 2.88, 47.88], [2.06, 1.42, 46.55], [0.59, 2.89, 45.2], [2.06, 4.36, 43.82], [3.53, 2.89, 42.46], [5.0, 4.36, 41.09], [3.53, 5.83, 39.73], [2.06, 4.36, 38.37], [3.53, 2.89, 37.0], [2.06, 1.42, 35.64], [0.59, 2.89, 34.28], [2.06, 4.36, 32.92], [3.51, 2.87, 31.52], [2.02, 1.42, 30.06], [0.47, 2.98, 28.69], [2.25, 4.22, 27.39], [2.7, 3.73, 48.83], [4.4, 2.02, 48.8], [0.6, 5.82, 47.88], [5.0, 4.36, 46.55], [3.53, 5.83, 45.2], [5.0, 1.42, 43.82], [0.59, 5.83, 42.46], [2.06, 1.42, 41.09], [0.59, 2.89, 39.73], [5.0, 1.42, 38.37], [0.59, 5.83, 37.0], [5.0, 4.36, 35.64], [3.53, 5.83, 34.28], [5.0, 1.42, 32.92], [0.63, 5.87, 31.56], [5.07, 4.36, 30.28], [3.56, 5.66, 28.88], [4.68, 1.43, 27.38], [5.64, 0.78, 48.83], [1.46, 4.96, 48.8]], "relaxed_positions_A": [[1.33, 3.34, 7.17], [5.81, 4.23, 7.64], [4.41, 5.25, 7.56], [2.41, 2.98, 8.64], [5.83, 1.24, 9.49], [0.04, 4.49, 9.57], [4.34, 5.88, 9.36], [1.34, 0.02, 9.8], [2.82, 4.59, 9.71], [2.85, 1.34, 9.58], [5.87, 2.82, 10.64], [1.6, 0.03, 11.68], [4.25, 0.01, 11.52], [2.97, 1.47, 11.67], [2.95, 4.43, 11.67], [4.27, 2.94, 11.76], [1.62, 2.93, 11.76], [5.8, 5.88, 12.72], [2.94, 4.28, 13.65], [2.94, 1.61, 13.65], [1.47, 2.94, 13.75], [4.41, 2.94, 13.75], [0.0, 1.61, 13.84], [0.0, 4.28, 13.84], [2.94, 0.0, 14.79], [4.55, 2.94, 15.73], [1.34, 2.94, 15.73], [0.0, 4.41, 15.83], [0.0, 1.47, 15.83], [1.34, 0.0, 15.92], [4.55, 0.0, 15.92], [2.94, 2.94, 16.87], [0.0, 1.34, 17.81], [0.0, 4.55, 17.81], [4.41, 0.0, 17.91], [1.47, 0.0, 17.91], [2.94, 4.55, 18.0], [2.94, 1.34, 18.0], [0.0, 2.94, 18.95], [1.61, 0.0, 19.89], [4.28, 0.0, 19.89], [2.94, 1.47, 19.99], [2.94, 4.41, 19.99], [4.28, 2.94, 20.08], [1.61, 2.94, 20.08], [0.0, 0.05, 21.01], [2.94, 4.28, 21.97], [2.95, 1.61, 21.98], [1.48, 2.93, 22.07], [4.41, 2.95, 22.06], [5.88, 1.63, 22.19], [0.03, 4.28, 22.07], [3.01, 5.88, 23.12], [4.55, 3.03, 24.07], [1.3, 3.02, 24.08], [0.02, 4.51, 23.97], [5.78, 1.49, 24.2], [1.39, 0.03, 24.28], [4.64, 5.85, 24.14], [2.94, 3.16, 25.24], [0.12, 1.35, 26.13], [1.72, 0.31, 26.18], [3.23, 1.46, 26.21], [3.49, 2.87, 47.86], [2.01, 1.41, 46.53], [0.54, 2.88, 45.17], [2.01, 4.36, 43.8], [3.48, 2.89, 42.43], [4.95, 4.36, 41.07], [3.48, 5.83, 39.7], [2.01, 4.36, 38.34], [3.48, 2.89, 36.98], [2.01, 1.41, 35.62], [0.54, 2.89, 34.25], [2.01, 4.36, 32.89], [3.45, 2.86, 31.5], [1.97, 1.42, 30.04], [0.43, 2.98, 28.67], [2.19, 4.2, 27.36], [2.65, 3.72, 48.8], [4.35, 2.01, 48.77], [0.55, 5.82, 47.86], [4.95, 4.35, 46.53], [3.48, 5.83, 45.17], [4.95, 1.41, 43.8], [0.54, 5.83, 42.43], [2.01, 1.41, 41.07], [0.54, 2.89, 39.7], [4.95, 1.41, 38.34], [0.54, 5.83, 36.98], [4.95, 4.36, 35.62], [3.48, 5.83, 34.25], [4.95, 1.41, 32.89], [0.58, 5.86, 31.53], [5.01, 4.35, 30.26], [3.5, 5.65, 28.86], [4.67, 1.41, 27.38], [5.59, 0.78, 48.8], [1.41, 4.96, 48.77]], "largest_force_eV_per_A": 0.042}, "notes_on_the_results": {"warnings": ["ZnGa₂O₄'s bare levels, and so the dipole, are those of its partly filled plane, and may be far from a real surface's. So may the line-up, where the crystals hardly bond.", "The joined cell has rearranged, moving an atom of O in ZnGa₂O₄ by 2.7 Å, and another search could end elsewhere.", "Alone, the slab of ZnGa₂O₄ has rearranged, moving an atom of O by 2.9 Å, much as in the joined cell. Its bare levels are that slab's, and the work is measured against it."]}, "run_times": ["structure search with the learned potential PET-MAD and D3 (99 atoms): 250 s on 16 vCPUs (AMD EPYC).", "r²SCAN+rVV10 potentials and edges of a bulk crystal in our DFT code, 2 runs (2 to 14 atoms): 3 to 4 s each on 16 vCPUs (AMD EPYC).", "HSE06 band edges of a bulk crystal in our DFT code, 2 runs (2 to 14 atoms): 4 to 18 s each on 16 vCPUs (AMD EPYC, Intel Xeon).", "r²SCAN+rVV10 relaxation of a slab in our DFT code, 5 runs (36 to 99 atoms): 35 to 361 s each on 16 vCPUs (AMD EPYC, Intel Xeon).", "r²SCAN+rVV10 single point of a slab in our DFT code, 5 runs (36 to 99 atoms): 14 to 199 s each on 16 vCPUs (AMD EPYC, Intel Xeon)."]}